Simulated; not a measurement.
{"formula": "Ta8Nb5", "space_group": "P-1", "property": "orbital make-up of the electronic states", "method": {"name": "r²SCAN, with Löwdin's projections of the states", "program": "our DFT code", "known_error": "In our tests on 61 crystals, our DFT code and VASP agreed within 0.05 eV on a centre and 1 point on a share nine times in ten, but another choice of orbitals often changes a share by 10 to 60% of itself, and typically moves a centre by 0.1 eV, or by 0.3 for an early metal's d and 0.7 for a metal's p."}, "notes": ["Our DFT code projects the states on free atoms' orbitals, made orthogonal by Löwdin's method, and our own script averages over energy, so counts and shares are approximate.", "A shell's centre is the mean energy of the middle 80% of its filled states, over all its element's atoms, and its marks are the means around their 10% and 90% points. Its count includes its share of the bonds, so a formally empty shell has one too.", "Energies are from the Fermi level, and states are counted down to −17 eV. A shell may have gaps between its marks, so its centre is a mean and needn't be a level. Weight in a distant band can pull a mark far out, and the centre too.", "Densities of states are of both spins, and are converged to about 5%, except beside narrow peaks and in dips. Those at the Fermi level are averaged over about 0.1 eV, so beside a steep edge they take in its tail.", "The rest of the states lies in shells that aren't named, such as most elements' outer s, or in no orbital, as between the atoms. Most metals' empty p shells aren't projected on, so their neighbours' counts and shares take in part of that weight.", "These states are calculated without spin–orbit coupling, which would split Ta 5d."], "structure": {"cell": {"a": 5.471, "b": 5.482, "c": 8.098, "alpha": 104.26, "beta": 89.84, "gamma": 95.34}, "sites": [["Ta", "2i", 0.0701, 0.8481, 0.309], ["Ta", "2i", 0.16, 0.6848, 0.6147], ["Ta", "2i", 0.3135, 0.3837, 0.2316], ["Ta", "2i", 0.4562, 0.0851, 0.848], ["Nb", "1a", 0, 0, 0], ["Nb", "2i", 0.2248, 0.5452, 0.9256], ["Nb", "2i", 0.3853, 0.2244, 0.5363]], "relaxed_in": "r²SCAN", "starting_structure": "a guess, made by putting other elements into another crystal's structure, and relaxing or resizing it with learned potentials"}, "values": {"filled_shells": {"Ta 5d": {"electrons_per_atom": 3.9, "centre_eV": -1.71, "lower_mark_eV": -3.6, "upper_mark_eV": -0.3}, "Nb 4d": {"electrons_per_atom": 4.4, "centre_eV": -1.68, "lower_mark_eV": -3.6, "upper_mark_eV": -0.3}}, "states_at_the_fermi_level_per_eV_per_atom": 1.23, "mean_states_per_eV_per_atom_in_ranges_from_the_fermi_level": {"−1.5 to 0 eV": 1.52, "−0.3 to 0 eV": 1.48, "0 to 0.3 eV": 1.09, "0 to 1.5 eV": 0.61}, "shares_at_the_fermi_level_percent": {"Ta 5d": 53, "Nb 4d": 32, "the rest": 15}, "states_at_the_fermi_level_per_eV_per_atom_of_its_element": {"Ta 5d": 1.06, "Nb 4d": 1.04}}, "ground_state": {"method": "r²SCAN", "program": "our DFT code", "energy_above_hull_meV_per_atom": 1, "magnetic_order": "none"}, "notes_on_the_results": {"notes": ["Within 1.5 eV of the Fermi level the density of states, per eV and atom and averaged over about 0.1 eV, is highest (2.14) at −1.45 eV. It stays above half of that from −1.73 to +0.18 eV, which reaches beyond those 1.5 eV. Within 1.5 eV of the Fermi level it is lowest (0.33) at the upper end of that range."]}, "run_times": {"this_property": ["Our DFT code, r²SCAN single point with density of states (13 atoms, 245 k-points, 1,404-point k-mesh for the density of states): 1.8 min on 16 vCPUs (AMD EPYC)."]}}